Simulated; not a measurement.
{"reaction": "MoH2(EtCp)2 + H → MoH2(cyclo[C(CH2CH2)CHCHCHCH])(EtCp) + H2", "what": "Abstraction in the gas: H takes H from C.", "abbreviations": {"EtCp": "ethylcyclopentadienyl, C7H9"}, "about": "One reaction of two uncharged molecules in the gas. The first is a precursor for atomic layer or chemical vapour deposition, a fragment of one or the product of its earlier exchanges, and the other a co-reactant, etchant, by-product or radical that it may meet. Such reactions run where doses overlap, and are only analogues of those on a surface. The reaction was listed by rule, so the same pair may react faster in another way, and its molecules may never have been made. Each is taken as a monomer, though some, such as BH3 and many of Al's, dimerise. Formulas show which atoms are joined, and no multiple bonds.", "method": {"program": "PySCF 2.15.1, in Gaussian basis sets with density fitting. Elements beyond Kr have scalar-relativistic core potentials, and lighter ones no relativity.", "search": "The learned potential OrbMol-v2 searched each molecule's shapes, conformers and spins. It sought the path from random guesses with the bonds half made, and by drawing the free molecules together, and followed each saddle down on both sides. Isomers of one complex are taken to interconvert freely.", "structures": "The lowest few forms of each molecule and the lowest path's saddles were relaxed in ωB97X-D3(BJ), in def2-TZVP with def2-SVP on C and H. So were that path's intermediates, and the reactants' complex and the deepest one where the potential binds them by over 34 kJ/mol, in one whole spin. That functional also gave the harmonic vibrations (by finite differences), the dipoles, the Mayer bond orders and the Hirshfeld charges, whose free atoms are spherical, spin-restricted Hartree–Fock ones.", "energies": "Single points on those structures in def2-TZVPD, with no counterpoise correction. ωB97M-V is the main method, and each molecule has the spin that is lowest in it. Open shells are unrestricted, and so is a singlet saddle, pair's complex or molecule with a partly filled d shell, where ωB97X-D3(BJ) finds that lower. Those states were tested for stability only in that functional, from which the others start. The d⁰ molecules of Cr, Ru and Os were tested too, unless a doubt says otherwise, but are taken as open shells only where all four functionals prefer that by 8 kJ/mol or more, since exact exchange favours it. Other singlet molecules are restricted and untested. r²SCAN has no exact exchange, and usually puts barriers too low. Spin–orbit coupling is left out, but for the levels of free O, OH and halogen atoms, which are from separate first-order PBE0 runs in our DFT code.", "thermal_terms": "Ideal gases at 1 bar, of rigid rotors with unscaled harmonic vibrations, each in one conformer. The entropy of modes under about 100 cm⁻¹ is damped by Grimme's formula. All the methods share these terms.", "rates": "Transition-state theory from the free reactants over each saddle, with Eckart's tunnelling. That is in series with their meeting, as hard spheres 5 Å across, and with the products' parting, by detailed balance with such a meeting (or for a single product, with its falling apart at kT/h). They're forward rates, in the limit of high pressure, with any complex in a steady state. An error of 10 kJ/mol changes one eightfold at 300 °C. The shared entropies' error can be tenfold too, and isn't in the spread."}, "known_errors": ["Against measurements on small molecules, ωB97M-V missed three of our five marks. Its reaction enthalpies are off by 7 kJ/mol on average (8%) in 27 cases with no transition metal, which passed, and by 20 (24%) in 14 with one, which missed. Its 16 rates of abstraction are off threefold on average, which passed. Its 12 other rates are off twentyfold, and their changes between like cases by 106%, which missed. The worst are its only two of transition metals: Ti(NMe2)4 with NH3 is ten million times too slow, for no known reason, and Fe(CO)4 with H2, which changes spin, 20,000 times too fast. Its 20 activation energies are off by 7 kJ/mol (42%), which missed. In that order CCSD(T), which lacks that Ti case, is off by 6%, 16%, elevenfold, eightfold and 21%. Four more cases have no calculated rate. Nearly all the rates are of silanes and germanes, and none is of Mo, W, Ru, Rh or Ir, nor of an exchange between centres, a silylation, an addition to an oxo or a transfer of O.", "In 47 random cases with a rate, most of them small, a separate search from other random starts gave one over ten times higher in 1 (2%), by 300,000 times, and over ten times lower in 2.", "DFT refines only the potential's lowest saddle for a stage, unless that fails. "], "molecules": {"MoH2(EtCp)2": {"spin": "singlet", "reacting_bonds": ["C–H 1.10 Å, order 0.97"], "charges_e": ["Mo +0.35", "C -0.12"], "dipole_D": 0.99, "symmetry_number": 1}, "H": {"spin": "doublet", "dipole_D": 0.0, "symmetry_number": 1}, "MoH2(cyclo[C(CH2CH2)CHCHCHCH])(EtCp)": {"spin": "doublet", "charges_e": ["Mo +0.35"], "dipole_D": 1.73, "symmetry_number": 1}, "H2": {"spin": "singlet", "reacting_bonds": ["H–H 0.76 Å, order 1.00"], "dipole_D": 0.0, "symmetry_number": 2}}, "reaction_enthalpy_at_298_K_kJ_mol": {"ωB97M-V": -6.5, "PW6B95-D3(BJ)": -10.1, "PBE0-D3(BJ)": -5.7, "r²SCAN-D4": -24.8, "range": "19.1 kJ/mol, 162% of their mean size", "signs": "agree"}, "of_which_zero_point_kJ_mol": -13.3, "reaction_entropy_at_298_K_J_mol_K": 23.9, "ωB97M-V_reaction_free_energy_at_1_bar_kJ_mol": {"100 °C": -15.6, "200 °C": -18.4, "300 °C": -21.3, "400 °C": -24.4}, "paths": [{"whole_spin": "doublet", "tries": 224, "path": "The lowest found. A lower one may exist.", "stages": [{"saddle_between": "the reactants' complex and the products' complex, by descents on the potential, whose saddle is like this one", "imaginary_mode_cm-1": "1379i", "enthalpy_over_the_free_reactants_at_298_K_kJ_mol": {"ωB97M-V": 35.4, "PW6B95-D3(BJ)": 27.2, "PBE0-D3(BJ)": 23.3, "r²SCAN-D4": 7.0, "range": "28.4 kJ/mol, 122% of their mean size", "signs": "agree"}, "of_which_zero_point_kJ_mol": -6.9, "entropy_at_298_K_J_mol_K": -98.6, "parting": ["C–H 1.39 Å, order 0.44"], "forming": ["H–H 0.93 Å, order 0.55"], "charge_on_the_first_reactants_atoms_e": 0.04, "spin_on_them": 0.62, "structure_Å": "Mo 0.00 0.00 0.00; C -3.87 -0.96 -0.49; H -4.91 -0.95 -0.13; H -3.24 -1.47 0.25; H -3.84 -1.55 -1.42; C -3.37 0.47 -0.72; H -3.49 1.06 0.20; H -3.99 0.96 -1.49; C -1.94 0.57 -1.17; C -1.19 -0.41 -1.89; H -1.55 -1.40 -2.17; C 0.08 0.16 -2.21; H 0.86 -0.33 -2.80; C 0.14 1.49 -1.69; H 0.95 2.21 -1.80; C -1.11 1.72 -1.05; H -1.40 2.64 -0.54; C -0.91 -0.86 3.77; H -1.58 -1.23 4.56; H -1.27 0.04 3.27; H 0.15 -0.38 4.54; C -0.36 -1.93 2.85; H 0.20 -2.67 3.45; H -1.19 -2.47 2.39; C 0.54 -1.42 1.76; C 1.40 -0.28 1.82; H 1.46 0.41 2.66; C 2.16 -0.21 0.62; H 2.93 0.53 0.40; C 1.78 -1.32 -0.19; H 2.20 -1.58 -1.16; C 0.76 -2.06 0.51; H 0.29 -2.99 0.18; H -1.35 -0.33 0.92; H -0.13 1.30 1.04; H 0.88 -0.11 5.05"}]}], "rates": {"°C": [100, 200, 300, 400], "log10_rate_constant_cm3_per_molecule_and_s": {"ωB97M-V": [-15.9, -14.9, -14.2, -13.7], "PW6B95-D3(BJ)": [-14.8, -14.0, -13.5, -13.0], "PBE0-D3(BJ)": [-14.3, -13.6, -13.1, -12.7], "r²SCAN-D4": [-12.1, -11.9, -11.7, -11.5], "range": [3.8, 3.0, 2.5, 2.2]}, "ωB97M-V_log10_chance_per_collision": [-7.3, -6.3, -5.7, -5.2], "ωB97M-V_limited_at_300_°C_by": "a saddle", "ωB97M-V_tunnelling_factor_at_the_highest_saddle": [3.8, 2.3, 1.7, 1.5]}, "run_times": ["search over shapes, conformers and spins, with the learned potential OrbMol-v2, 2 runs (34 to 35 atoms): 283 to 705 s each on 16 vCPUs (AMD EPYC, Intel Xeon).", "ωB97X-D3(BJ) relaxations and vibrations, and single points in four functionals, in PySCF, 2 runs (34 to 35 atoms): 4,807 to 12,191 s each on 16 vCPUs (AMD EPYC).", "ωB97X-D3(BJ) relaxations and vibrations, and single points in four functionals, in PySCF, 2 runs (1 to 2 atoms): 3 to 8 s each on 4 vCPUs (AMD EPYC).", "search over shapes, conformers and spins, with the learned potential OrbMol-v2 (2 atoms): 12 s on 4 vCPUs (Intel Xeon).", "search for a reaction's path, with the learned potential OrbMol-v2, 2 runs (36 atoms): 1,561 to 2,008 s each on 16 vCPUs (AMD EPYC, Intel Xeon).", "ωB97X-D3(BJ) saddle search and vibrations, and single points in four functionals, in PySCF (36 atoms): 7,059 s on 16 vCPUs (AMD EPYC).", "ωB97X-D3(BJ) relaxation of a complex, in PySCF (36 atoms): 5,932 s on 16 vCPUs (Intel Xeon)."]}